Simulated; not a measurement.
{"series": "Selective deposition: Ru(tmm)(CO)₃ [tricarbonyl(trimethylenemethane)ruthenium] on a layer of OctPO₃H₂ [octylphosphonic acid] on each surface", "what_changes": "the surface", "about": "These values are gathered from the members' own records, and the series may have further members that aren't given here. A pair of members is compared in the methods that have both. The methods disagree on it if two put it in opposite orders, each by more than any stated margin, and it's otherwise too close to tell if one is within that margin. Signs are counted likewise. A percentage is null where the mean size is within the margin. Agreement between methods doesn't show that they're right.", "quantities": [{"quantity": "the whole precursor's adsorption energy on the full layer, in eV", "methods_and_checks": ["Plane-wave PAW DFT on slabs in the DFT code. Learned potentials proposed the structures, r²SCAN+rVV10 converged them, and any other method is a single point on those. Energies have no zero-point terms. Each member has the fastest of its searched reactions, by transition-state theory at 250 °C and 10 Pa, so the sort can change along the series. A product can fall back until its by-product leaves, or until a further step uses it up, which is assumed to take a second. An H atom that splits off an arriving molecule on a metal is assumed not to return. The layer is one packing in a small periodic cell, on an ideal slab, and a missing molecule repeats in every cell. A real layer has a range of gaps, and boundaries and dirt, and can spread aside to make room. A co-reactant can also change it, as by hydrolysing a silane's remaining ligands. So these numbers don't say whether a real film grows. No barrier in a layer has been checked against a measurement. Forty cases on layers were searched again, from another seed and with twice the effort. In r²SCAN+rVV10, 76 bound states moved by 0.06 eV on average (5% of the binding), and three were lower by 0.2 to 0.9 eV. 126 reactions' tops moved by 0.15 eV (13% of their mean distance from the gas's level): 12 were lower by 0.2 to 1.3 eV, and 14 higher by 0.2 to 1.0. So the fastest rate at 250 °C moved over a hundredfold on 17 of 75 faces. Both searches share their potentials and their rules for sites, and can miss the same path. These are calculated steps on ideal slabs, and no forecast of whether or where a film grows, even where the methods agree. A rule that we built on such steps called 22 of 50 published cases of selective deposition rightly (44%), where always saying “no selectivity” gets 25."], "members": [{"member": "bare Ru(0001)", "rev-vdW-DF2": -0.3, "optB88-vdW": -0.47}, {"member": "methylated amorphous SiO₂ (a model of SiOCH), with 2.8 Si–CH₃ and 1.4 OH per nm²", "r²SCAN+rVV10": -0.64, "rev-vdW-DF2": -0.57, "optB88-vdW": -0.88, "HSE06-D3(BJ)": -0.72, "ωB97M-V": -0.7}]}, {"quantity": "the energy of the fastest reaction's top on the full layer, from the reactants, in eV"}, {"quantity": "the whole precursor's adsorption energy on the layer with one molecule missing, in eV", "methods_and_checks": ["Plane-wave PAW DFT on slabs in the DFT code. Learned potentials proposed the structures, r²SCAN+rVV10 converged them, and any other method is a single point on those. Energies have no zero-point terms. Each member has the fastest of its searched reactions, by transition-state theory at 250 °C and 10 Pa, so the sort can change along the series. A product can fall back until its by-product leaves, or until a further step uses it up, which is assumed to take a second. An H atom that splits off an arriving molecule on a metal is assumed not to return. The layer is one packing in a small periodic cell, on an ideal slab, and a missing molecule repeats in every cell. A real layer has a range of gaps, and boundaries and dirt, and can spread aside to make room. A co-reactant can also change it, as by hydrolysing a silane's remaining ligands. So these numbers don't say whether a real film grows. No barrier in a layer has been checked against a measurement. Forty cases on layers were searched again, from another seed and with twice the effort. In r²SCAN+rVV10, 76 bound states moved by 0.06 eV on average (5% of the binding), and three were lower by 0.2 to 0.9 eV. 126 reactions' tops moved by 0.15 eV (13% of their mean distance from the gas's level): 12 were lower by 0.2 to 1.3 eV, and 14 higher by 0.2 to 1.0. So the fastest rate at 250 °C moved over a hundredfold on 17 of 75 faces. Both searches share their potentials and their rules for sites, and can miss the same path. These are calculated steps on ideal slabs, and no forecast of whether or where a film grows, even where the methods agree. A rule that we built on such steps called 22 of 50 published cases of selective deposition rightly (44%), where always saying “no selectivity” gets 25."], "members": [{"member": "bare Ru(0001)", "r²SCAN+rVV10": -0.58, "rev-vdW-DF2": -0.55, "optB88-vdW": -0.84}]}, {"quantity": "the energy of the fastest reaction's top on the layer with one molecule missing, from the reactants, in eV"}]}